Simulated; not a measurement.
{"what": "One Ar atom of 25 eV hits bare amorphous Al₂O₃, along the normal, as an ion from a plasma would", "aimed_at": "a point 0.1 Å from the middle of the widest gap between the top atoms", "series": "Other records change one of the energy, the projectile, the angle, the aim and the surface.", "method": "Born–Oppenheimer dynamics on r²SCAN forces from plane-wave PAW DFT in VASP, at a cutoff of 400 eV, with the PAW files Al_GW, O_GW_new, H_GW and Ar_GW, the Γ point, Gaussian smearing of 0.08 eV and no dipole correction. Our script moved the atoms by velocity Verlet, with a varying time step. The slab was relaxed in r²SCAN, to forces of 0.03 eV/Å, and starts at rest, with no thermal or zero-point motion. The Ar arrives as a neutral atom with 25 eV far from the surface, and stands for an ion that has been neutralised on its way in. The atoms at the slab's back are on weak springs, with friction and a mass of at least 16 daltons, so that they take up the shock as a deep solid would. Atoms over 6.0 Å to the side of the first contact have a weaker friction, which takes up what would have spread sideways, unless the projectile has touched them or they're off their sites. Spin-polarised states are tried as atoms come loose. They're also tried every 70 steps while a bond is broken. If a trial's state is lower, and the atom or group that gains the moment is loose, that gets the difference back as motion, having been pulled back by too high a state. Otherwise the difference is lost. Whatever comes clear of the slab is taken out of the cell, and its energy is corrected for the rest of its way by calculating it and the slab apart. The run ends 60 fs after the last atom had 1 eV or was on its way out, or at a limit of time or steps. It goes on for up to 510 fs after the hardest collision while a halogen, or a projectile heavier than He, is driven in and most of the energy is potential, since it may then rebound. If a bond has changed, an atom other than H is over 2 Å from its place, or the slab has gained or lost an atom, it's then relaxed with its back held, which is a sudden quench.", "surface": "The slab was cut from a glass that the learned potential PET-MAD-S 1.6 quenched from the melt, and that r²SCAN+rVV10 relaxed to zero stress. Its lower part is held, and carries three split water molecules. That potential placed the water, and annealed the slab, and r²SCAN+rVV10 then chose among several forms. This is one patch of 1.1 nm² of one glass, whose sites differ from each other and from other patches'. For this impact it was repeated sideways, to 2 times the area. The cell is Al₇₂O₁₁₄H₁₂, over 222 Å², and 10.1 Å thick. Here only 60 atoms count as its back, and the rest are free.", "known_errors": "This is one trajectory, and no yield or mean. The first collision changes smoothly with the aim and the energy, but what leaves and what damage stays can change wholly with a shift of a few tenths of an Å, as a real surface's vibrations would bring. The surface is undamaged, where one under a plasma is soon disordered. The electrons stay in their ground state, so an ion's neutralisation energy and any heating of the electrons are left out. Along the part of its path that lies no more than 1 Å outside the slab, Lindhard and Scharff's formula puts the projectile's loss to them at 1.4 eV (6% of its energy), which is only a rough guide for so slow an atom, and ignores the slab's gap, which should lessen it. The usual cells' sizes and frictions were tested with the learned potential NEP89 and a ZBL repulsion, on 780 impacts of Ar at 25 to 75 eV on 13 surfaces, against cells of about 800 to 1,500 atoms, which for the amorphous ones were wider but no deeper. The projectile's fate was the same in 97%, and the energy that it kept differed by a mean 0.4% of the impact's. Where either cell lost an atom off its top, both lost as many in about 70%. The counts of broken bonds differed by 28% of their mean. This sort of impact hasn't been checked against measurements.", "doubts": ["Some of these results are doubtful; see the notes after them."], "depths": "Depths count down from the host's top, which is the highest atom of its own elements in the slab at rest, outside any loose molecule, and are negative above that. Bonds are judged by distance.", "first_atoms_near_the_line_of_flight_in_r²SCAN": [{"atom": "O", "depth_Å": 1.58, "off_the_line_by_Å": 0.6, "bonded_to": "3 Al", "its_shortest_bond_Å": 1.78, "Bader_charge_e": -1.67}, {"atom": "Al", "depth_Å": 1.72, "off_the_line_by_Å": 1.78, "bonded_to": "4 O", "its_shortest_bond_Å": 1.7, "Bader_charge_e": 2.48}, {"atom": "Al", "depth_Å": 2.24, "off_the_line_by_Å": 1.63, "bonded_to": "4 O", "its_shortest_bond_Å": 1.76, "Bader_charge_e": 2.48}, {"atom": "O", "depth_Å": 6.1, "off_the_line_by_Å": 1.98, "bonded_to": "3 Al", "its_shortest_bond_Å": 1.74, "Bader_charge_e": -1.66}], "outcome_in_r²SCAN": "The Ar is reflected, and keeps 3.07 eV (12.3% of its energy). Nothing else leaves within 279 fs. Once relaxed, atoms of the slab that have moved by over 1 Å: 1 Al (it began 2.2 Å beneath the host's top). The furthest move is 1.46 Å. Bonds between its remaining atoms that are broken: 2 Al–O. New ones: 5 Al–O (1.94 to 2.13 Å).", "the_trajectory_in_r²SCAN": {"fs": 279, "steps": 121, "the_projectile's_greatest_depth_Å": 1.7, "its_closest_approaches_Å": {"Al": 2.12, "O": 1.69}, "what_came_clear": [{"what": "Ar", "through": "the top", "clear_after_fs": 222, "kinetic_energy_far_away_eV": 3.07, "degrees_from_the_normal": 3, "turned_by_degrees": 177, "cost_of_the_rest_of_its_way_when_taken_out_eV": 0.02}], "greatest_kinetic_energy_of_one_of_the_slab's_atoms_eV": {"Al": {"in_the_trajectory": 1.75, "from_a_head-on_collision_of_two_free_atoms": 24.06}, "O": {"in_the_trajectory": 8.4, "from_a_head-on_collision_of_two_free_atoms": 20.42}}, "where_the_energy_is_at_the_end_eV": {"the_motion_of_all_that_left": 3.07, "the_motion_of_all_that_stayed": 7.5, "potential_energy": 7.71, "taken_up_by_friction": 7.29, "lost_by_the_total's_error": -0.58}, "some_steps": {"columns": ["fs", "the projectile's depth, Å", "its kinetic energy, eV", "its nearest atom, Å", "the slab's kinetic energy, eV", "the potential energy, eV"], "rows": [[1.2, -1.72, 25.03, "O 3.35", 0.0, -0.03], [7.1, -1.07, 24.86, "O 2.71", 0.0, 0.14], [13.1, -0.42, 23.13, "O 2.11", 0.07, 1.8], [19.6, 0.21, 14.85, "O 1.70", 2.52, 7.67], [21.2, 0.34, 12.46, "O 1.69", 4.15, 8.43], [29.7, 0.84, 5.91, "O 2.11", 9.85, 9.25], [45.1, 1.38, 2.73, "Al 2.23", 8.48, 13.8], [86.9, 1.66, 0.56, "O 2.47", 9.97, 14.35], [137.7, 0.73, 2.06, "O 2.47", 8.29, 13.43], [173.8, -0.48, 2.91, "O 2.67", 9.47, 10.22], [189.9, -1.1, 3.09, "O 3.22", 9.57, 9.42], [221.6, -2.32, 3.1, "O 4.14", 8.32, 9.42], [264.0, null, null, null, 8.52, 7.4]]}}, "the_hardest_collision": {"about": "The step with the greatest force on the projectile, before anything had left. Its potential energy counts from the slab at rest and the projectile far away, and is a single point in each method on r²SCAN's structures.", "fs": 21.2, "depth_Å": 0.34, "nearest_atom": "O", "distance_Å": 1.69, "r²SCAN_force_eV_per_Å": 22.8, "the_projectile's_kinetic_energy_eV": 12.46, "potential_energy_eV": {"r²SCAN": 8.43, "r²SCAN+rVV10": 8.26, "PBEsol": 7.97, "RPBE": 8.97}, "the_methods'_spread": "1.00 eV, which is 4% of the impact's energy"}, "afterwards": {"about": "The slab was relaxed in r²SCAN to forces of 0.04 eV/Å, which can leave a few tenths of an eV of strain. The lasting energy is that of this slab, and of each atom or group that was taken out, relaxed and at rest, over the untouched slab's and the free projectile's. The other methods' are single points on r²SCAN's structures.", "lasting_energy_eV (negative is downhill)": {"r²SCAN": 0.39, "r²SCAN+rVV10": 0.29, "PBEsol": 0.06, "RPBE": 0.51}, "methods_on_its_sign": "too near zero to tell", "starting_places_with_no_like_atom_within_1_Å": "1 Al", "the_furthest_moves_of_over_1_Å": ["Al from 0.34 1.59 -2.24 to 0.85 2.62 -3.15"]}, "starting_structure": {"about": "36 atoms at and beneath the first contact, relaxed in r²SCAN. All places are in Cartesian Å, with x and y from the aim, and z from the host's top. The line of flight crosses x = y = 0 at z = -0.49.", "cell": [[10.29, 10.699, 0.0], [-10.437, 10.699, 0.0], [0.0, 0.0, 24.1]], "r²SCAN_gap_on_these_k-points_eV": 4.3, "atoms": ["O 3.11 2.57 -0.64", "O 3.08 -0.71 -0.84", "Al 2.13 4.06 -0.93", "O -2.06 -2.46 -1.05", "Al 3.14 0.95 -1.16", "O 0.50 2.99 -1.18", "O -2.63 2.20 -1.23", "Al -2.80 -3.99 -1.30", "O 0.77 -2.50 -1.46", "O -0.58 0.14 -1.58", "Al -3.20 3.72 -1.69", "Al -0.74 -1.63 -1.72", "Al -0.46 4.39 -1.72", "O 4.78 1.20 -1.85", "Al 2.28 -1.73 -1.92", "Al 0.34 1.59 -2.24", "Al 1.39 -4.01 -2.23", "Al -2.08 0.97 -2.25", "O 3.04 -3.30 -2.26", "O 2.01 1.11 -2.64", "O -3.24 -0.18 -2.85", "O -1.01 1.81 -3.39", "Al -2.98 -2.00 -3.40", "O -0.38 4.29 -3.44", "O -1.11 -1.82 -3.50", "O 1.68 -1.31 -3.60", "O 4.21 -0.29 -3.89", "O 0.77 -3.96 -3.90", "Al 2.52 0.16 -4.06", "Al 0.38 -2.25 -4.39", "Al -1.57 3.28 -4.48", "O 2.04 0.90 -5.54", "O -0.44 2.49 -5.90", "Al 1.30 2.50 -5.96", "O 0.45 -1.93 -6.10", "O -1.56 -0.31 -6.59"]}, "notes_on_the_results": {"doubts": ["The total energy rose by up to 0.59 eV (2% of the impact's energy)."]}, "run_times": ["r²SCAN relaxation in VASP (198 atoms): 1,789 s on 32 vCPUs (AMD EPYC).", "single points of a free atom or molecule in VASP, in several spin states (r²SCAN) (1 atoms): 32 s on 16 vCPUs (AMD EPYC).", "a leg of a r²SCAN trajectory in VASP, 3 runs (199 atoms): 4,203 to 7,442 s each on 32 vCPUs (AMD EPYC, Intel Xeon).", "single points in VASP (r²SCAN, r²SCAN+rVV10, PBEsol, RPBE), 3 runs (198 to 199 atoms): 352 to 621 s each on 32 vCPUs (AMD EPYC).", "single points of a free atom or molecule in VASP, in several spin states (r²SCAN, r²SCAN+rVV10, PBEsol, RPBE) (1 atoms): 54 s on 16 vCPUs (AMD EPYC).", "r²SCAN relaxation in VASP, after an impact (198 atoms): 4,688 s on 32 vCPUs (AMD EPYC).", "r²SCAN single point in VASP, with Bader's charges by critic2 (198 atoms): 412 s on 32 vCPUs (AMD EPYC)."]}